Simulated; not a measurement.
{"material": "Pnma Ca₂Si(001) on I4₁/a SrWO₄(112)", "family": "junctions of semiconductors and insulators", "design": {"substrate": "SrWO4", "film": "Ca2Si", "fit": 1}, "method": "One abrupt interface between two stoichiometric slabs in vacuum, at 0 K, with the film strained to the substrate. Indices are on the axes of each space group's standard setting. Each crystal was relaxed beforehand in r²SCAN+rVV10 in VASP. The learned potential PET-MAD ranked its faces and endings, and with D3 chose the arrangement, and but for magnetic metals and some other magnets set the film's thinning and inner displacements and each slab's far face, which DFT holds as they are. r²SCAN+rVV10 in our DFT code (PAW, 480 eV, dipole correction) relaxed up to 6 Å on each side of the interface, and the same atoms of each slab alone, for up to three pairs of endings. The values are those of the pair with the highest work of separation less the cost of its two cuts, which is the potential's less what the bare slabs gain in DFT. Band edges are those of the unstrained bulk crystals in HSE06, plus any spin–orbit shift from r²SCAN in VASP, lined up by the atoms' potentials in each slab's middle, and followed to the interface along any field there.", "check_against_measurements": {"summary": "The valence offsets were compared with published measurements on 103 pairs, whatever face was measured, and the conduction offsets on 40, many of them derived from measured gaps. They were 0.91 and 0.93 eV off (root mean square). Half of the valence offsets were within 0.38 eV, but 19 missed by over 1 eV, and the worst by 3.9 eV. Sorted afterwards, those with a face that is said to be made neutral by a partly filled plane, or with a warning of a field, did no better than predicting no change, and those with a gap of over 6 eV were about 1.2 eV off. The work and the dipole are unchecked. About a fifth of the library was added after this comparison: most of its magnets, ordered alloys and semimetals, every crystal of over 24 atoms, and those with Pr, Nd or a noble gas.", "properties": {"valence offset": {"bar": "missed, with a mean error in a change of 0.92 eV, against a bar of 0.35 and 1.76 for predicting no change", "least_change_taken_as_resolved": "0.95 eV"}, "conduction offset": {"bar": "missed, with a mean error in a change of 0.70 eV, against a bar of 0.35 and 1.42 for predicting no change", "least_change_taken_as_resolved": "0.95 eV"}}}, "known_limit": "Our DFT code often warns that a k-mesh, which is shifted off Γ, lacks the crystal's symmetry. For 107 bulk crystals with that warning, the HSE06 gaps were within 0.1 eV of VASP's. Its effect on the slabs is untested.", "warnings": ["Nothing tests how far the two crystals would react in time, or whether this interface could be grown. Other faces, endings or oxygen contents can give very different values."], "caution": "Some of these results are doubtful; see the notes after them.", "substrate": {"formula": "SrWO4", "space_group": "I4_1/a", "lattice_lengths_A": [5.406, 5.406, 11.843], "face": "(112)", "cells_in_the_ending": 1, "outer_planes_before_relaxing": "O, O₂ at 1.0 Å, Sr₂W₂O at 1.7 Å, O at 2.0 Å (the cut goes through a plane of O₂, and leaves it partly filled, with O)", "on_the_relaxed_bare_face": "each element's outermost atom lies at a depth of 0.0 Å for O, 1.7 Å for W and 1.7 Å for Sr", "hse06_gap_eV": 5.95, "r2scan_rvv10_gap_without_spin_orbit_coupling_eV": 4.91, "spin_orbit_coupling_included": true, "bare_ionisation_energy_eV": 8.37, "bare_electron_affinity_eV": 2.42}, "film": {"formula": "Ca2Si", "space_group": "Pnma", "lattice_lengths_A": [7.59, 4.809, 8.998], "face": "(001)", "cells_in_the_ending": 1, "outer_planes_before_relaxing": "Ca, CaSi at 0.8 Å, CaSi at 2.4 Å", "on_the_relaxed_bare_face": "each element's outermost atom lies at a depth of 0.0 Å for Ca and 0.6 Å for Si", "note": "The lattice lengths are the unstrained crystal's, and the bare levels the strained film's.", "hse06_gap_eV": 0.68, "r2scan_rvv10_gap_without_spin_orbit_coupling_eV": 0.5, "spin_orbit_coupling_included": false, "bare_ionisation_energy_eV": 2.76, "bare_electron_affinity_eV": 2.09}, "fit": "3 cells of Ca₂Si(001) on 2 of SrWO₄(112), with [100] along [1-10], in 107.8 Å² and 234 atoms; the film is strained by +0.7% and −2.3% in the plane and +0.8% along its normal", "values": {"valence_offset_eV": 5.5, "conduction_offset_eV": 0.23, "work_of_separation_J_per_m2": 1.13, "shortest_distance_across_A": 2.25, "interface_dipole_eV": -0.1, "alignment": "staggered (type II), with the lower conduction edge in SrWO₄ and the higher valence edge in Ca₂Si"}, "standard_errors": {"valence_offset_eV": 0.2, "conduction_offset_eV": 0.2, "interface_dipole_eV": 0.2}, "definitions": {"valence_offset_eV": "The film's valence edge less the substrate's.", "conduction_offset_eV": "The film's conduction edge less the substrate's.", "work_of_separation_J_per_m2": "The energy to part the interface into two relaxed slabs, with the film still strained.", "shortest_distance_across_A": "The shortest distance between an atom of the substrate and one of the film.", "interface_dipole_eV": "How far joining raises the film's levels against the substrate's, from where a common vacuum level puts them.", "standard_errors": "Rough allowances for tied endings, a field in a slab, charge in r²SCAN's bands or a semimetal's gap on the k-mesh. They aren't statistical, and leave out the method's own error."}, "search": ["the learned potential PET-MAD, with D3's dispersion, relaxed 32 placings, and has a work of separation of 1.32 J/m² for this one", "SrWO₄ ends, before relaxing and in one cell of its face, in O, O₂ at 1.0 Å, Sr₂W₂O at 1.7 Å, O at 2.0 Å (the cut goes through a plane of O₂, and leaves it partly filled, with O)", "Ca₂Si ends, before relaxing and in one cell of its face, in Ca, CaSi at 0.8 Å, CaSi at 2.4 Å"], "other_endings": [], "bonding": "shortest distance across 2.25 Å (Ca–O, the film's atom first); contacts within 1.17 times their covalent radii and 0.7 Å of both atoms' shortest: Ca–O 9.3 per nm² at 2.25–2.71 Å, Si–Sr 2.8 per nm² at 3.27–3.56 Å", "structure": {"cell_A": [[0.0, 7.646, 0.0], [-14.096, 0.0, 0.0], [0.0, 0.0, 56.0]], "symbols": "O O O O Sr Sr W W O O O O O O O O Sr Sr W W O O O O O O O O Sr Sr W W O O O O O O O O Sr Sr W W O O O O O O O O Sr Sr W W O O O O O O O O Sr Sr W W O O O O O O O O Sr Sr W W O O O O O O O O Sr Sr W W O O O O O O O O Sr Sr W W O O O O O O O O Sr Sr W W O O O O O O O O Sr Sr W W O O O O O O O O Sr Sr W W O O O O Ca Si Ca Ca Si Ca Ca Si Ca Ca Si Ca Ca Si Ca Ca Si Ca Ca Si Ca Ca Si Ca Ca Si Ca Ca Si Ca Ca Si Ca Ca Si Ca Ca Si Ca Ca Si Ca Ca Si Ca Ca Si Ca Ca Si Ca Ca Si Ca Ca Si Ca Ca Si Ca Ca Si Ca Ca Si Ca Ca Si Ca Ca Si Ca Ca Si Ca Ca Si Ca Ca Si Ca Ca Si Ca Ca Si Ca Ca Si Ca", "substrate_atoms": 144, "positions_from_the_learned_potential_A": [[-6.64, 5.95, 7.26], [-2.78, 6.24, 8.14], [-4.96, 0.45, 8.35], [-2.33, 1.53, 8.58], [-6.92, 1.77, 9.06], [-3.21, 3.92, 9.02], [-6.84, 5.67, 8.94], [-3.34, 0.07, 8.94], [-0.77, 4.15, 9.09], [-5.23, 5.26, 9.64], [-0.47, 7.14, 9.76], [-4.75, 2.36, 10.41], [-3.37, 7.38, 10.71], [-0.64, 2.35, 11.36], [-2.84, 4.21, 11.48], [-0.22, 5.24, 11.93], [-4.77, 5.76, 12.14], [-1.26, 7.62, 12.16], [-4.76, 1.93, 12.15], [-1.24, 3.81, 12.18], [-5.78, 0.49, 12.37], [-3.15, 1.6, 12.85], [-5.41, 3.36, 13.01], [-2.65, 6.08, 13.63], [-1.29, 3.47, 13.93], [-5.58, 6.2, 14.56], [-0.79, 0.35, 14.71], [-5.2, 1.45, 15.15], [-2.7, 1.91, 15.39], [-6.22, 3.82, 15.39], [-2.7, 5.73, 15.39], [-6.22, -0.0, 15.39], [-3.72, 4.28, 15.63], [-1.08, 5.38, 16.07], [-3.34, 7.18, 16.22], [-0.58, 2.26, 16.84], [-6.26, 7.3, 17.14], [-3.51, 2.37, 17.77], [-5.76, 4.17, 17.92], [-3.13, 5.27, 18.36], [-0.62, 5.73, 18.6], [-4.15, -0.0, 18.6], [-0.62, 1.91, 18.6], [-4.15, 3.82, 18.6], [-1.64, 0.46, 18.84], [-6.05, 1.56, 19.28], [-1.26, 3.36, 19.43], [-5.55, 6.08, 20.06], [-4.19, 3.47, 20.35], [-1.42, 6.2, 20.99], [-3.69, 0.34, 21.2], [-1.08, 1.45, 21.67], [-5.62, 1.91, 21.71], [-2.07, 3.86, 21.74], [-5.58, 5.7, 21.79], [-2.07, 7.63, 21.83], [-6.62, 4.28, 22.09], [-3.99, 5.39, 22.56], [-6.27, 7.14, 22.6], [-3.57, 2.51, 23.23], [-2.09, 7.21, 23.57], [-6.36, 2.33, 24.17], [-1.6, 4.26, 24.59], [-5.98, 5.19, 24.86], [-3.56, 5.74, 25.12], [-6.97, 7.51, 24.88], [-3.67, 1.92, 24.9], [-7.03, 3.76, 25.02], [-4.57, 0.39, 24.93], [-2.08, 1.5, 25.57], [-4.25, 3.18, 26.06], [-13.99, 3.04, 26.73], [-13.68, 5.95, 7.26], [-9.83, 6.24, 8.14], [-12.01, 0.45, 8.35], [-9.38, 1.53, 8.58], [-13.97, 1.77, 9.06], [-10.26, 3.92, 9.02], [-13.89, 5.67, 8.94], [-10.39, 0.07, 8.94], [-7.82, 4.15, 9.09], [-12.28, 5.26, 9.64], [-7.52, 7.14, 9.76], [-11.79, 2.36, 10.41], [-10.41, 7.38, 10.71], [-7.69, 2.35, 11.36], [-9.88, 4.21, 11.48], [-7.27, 5.24, 11.93], [-11.82, 5.76, 12.14], [-8.31, 7.62, 12.16], [-11.81, 1.93, 12.15], [-8.29, 3.81, 12.18], [-12.83, 0.49, 12.37], [-10.2, 1.6, 12.85], [-12.46, 3.36, 13.01], [-9.7, 6.08, 13.63], [-8.34, 3.47, 13.93], [-12.63, 6.2, 14.56], [-7.84, 0.35, 14.71], [-12.25, 1.45, 15.15], [-9.74, 1.91, 15.39], [-13.27, 3.82, 15.39], [-9.74, 5.73, 15.39], [-13.27, -0.0, 15.39], [-10.76, 4.28, 15.63], [-8.13, 5.38, 16.07], [-10.38, 7.18, 16.22], [-7.63, 2.26, 16.84], [-13.31, 7.3, 17.14], [-10.55, 2.37, 17.77], [-12.81, 4.17, 17.92], [-10.17, 5.27, 18.36], [-7.67, 5.73, 18.6], [-11.19, -0.0, 18.6], [-7.67, 1.91, 18.6], [-11.19, 3.82, 18.6], [-8.69, 0.46, 18.84], [-13.1, 1.56, 19.28], [-8.31, 3.36, 19.43], [-12.6, 6.08, 20.06], [-11.24, 3.47, 20.35], [-8.53, 6.21, 21.06], [-10.75, 0.38, 21.2], [-8.15, 1.45, 21.69], [-12.66, 1.94, 21.75], [-9.14, 3.83, 21.76], [-12.62, 5.74, 21.8], [-9.16, 7.64, 21.88], [-13.66, 4.33, 22.13], [-11.02, 5.38, 22.54], [-13.22, 7.18, 22.68], [-10.56, 2.4, 23.45], [-9.25, 7.34, 23.67], [-13.53, 2.34, 24.11], [-8.63, 4.3, 24.45], [-13.02, 5.17, 24.97], [-10.64, 5.74, 25.07], [-0.06, 7.61, 24.94], [-10.38, 1.84, 25.12], [-14.07, 3.73, 25.07], [-11.59, 0.53, 25.41], [-8.69, 1.52, 25.63], [-10.9, 3.16, 26.24], [-7.1, 3.41, 26.77], [-9.96, 1.48, 48.74], [-7.61, 3.1, 48.12], [-7.62, 6.07, 48.09], [-9.96, 3.97, 46.61], [-9.96, 6.97, 46.42], [-7.61, 1.36, 45.7], [-7.61, 5.17, 44.41], [-9.96, 3.11, 43.77], [-9.96, 0.05, 43.46], [-7.61, 2.4, 42.13], [-7.61, 6.98, 41.81], [-9.96, 4.89, 41.18], [-9.96, 1.07, 39.87], [-7.61, 3.16, 39.24], [-7.61, 6.22, 38.93], [-9.96, 3.87, 37.59], [-9.96, 6.93, 37.28], [-7.61, 1.38, 36.65], [-7.61, 5.2, 35.34], [-9.96, 3.11, 34.71], [-9.96, 0.05, 34.39], [-7.61, 2.4, 33.06], [-7.61, 6.98, 32.75], [-9.93, 4.89, 32.05], [-9.95, 1.08, 30.8], [-7.64, 3.2, 30.26], [-7.58, 6.18, 29.8], [-9.99, 4.0, 28.4], [-9.93, 6.98, 28.25], [-7.72, 1.37, 27.87], [-0.56, 1.48, 48.74], [-12.31, 3.1, 48.12], [-12.32, 6.07, 48.09], [-0.56, 3.97, 46.61], [-0.57, 6.97, 46.42], [-12.31, 1.36, 45.7], [-12.3, 5.17, 44.41], [-0.56, 3.11, 43.77], [-0.56, 0.05, 43.46], [-12.31, 2.4, 42.13], [-12.31, 6.98, 41.81], [-0.56, 4.89, 41.18], [-0.56, 1.07, 39.87], [-12.31, 3.16, 39.24], [-12.31, 6.22, 38.93], [-0.56, 3.87, 37.59], [-0.56, 6.93, 37.28], [-12.31, 1.38, 36.65], [-12.31, 5.2, 35.34], [-0.56, 3.11, 34.71], [-0.56, 0.05, 34.39], [-12.31, 2.4, 33.06], [-12.31, 6.98, 32.75], [-0.56, 4.93, 32.11], [-0.56, 1.06, 30.84], [-12.28, 3.2, 30.24], [-12.27, 6.23, 29.83], [-0.52, 4.06, 28.63], [-0.55, 7.0, 28.27], [-12.38, 1.37, 27.74], [-5.26, 1.48, 48.74], [-2.91, 3.1, 48.12], [-2.92, 6.07, 48.09], [-5.26, 3.97, 46.61], [-5.27, 6.97, 46.42], [-2.91, 1.36, 45.7], [-2.91, 5.17, 44.41], [-5.26, 3.11, 43.77], [-5.26, 0.05, 43.46], [-2.91, 2.4, 42.13], [-2.91, 6.98, 41.81], [-5.26, 4.89, 41.18], [-5.26, 1.07, 39.87], [-2.91, 3.16, 39.24], [-2.91, 6.22, 38.93], [-5.26, 3.87, 37.59], [-5.26, 6.93, 37.28], [-2.91, 1.38, 36.65], [-2.91, 5.2, 35.34], [-5.26, 3.11, 34.71], [-5.26, 0.05, 34.39], [-2.91, 2.4, 33.06], [-2.91, 6.98, 32.75], [-5.28, 4.9, 32.03], [-5.27, 1.14, 30.76], [-2.94, 3.21, 30.18], [-2.98, 6.19, 29.81], [-5.29, 3.95, 28.2], [-5.26, 7.12, 28.22], [-2.74, 1.25, 27.87]], "relaxed_positions_A": [[-6.64, 5.95, 7.26], [-2.78, 6.24, 8.14], [-4.96, 0.45, 8.35], [-2.33, 1.53, 8.58], [-6.92, 1.77, 9.06], [-3.21, 3.92, 9.02], [-6.84, 5.67, 8.94], [-3.34, 0.07, 8.94], [-0.77, 4.15, 9.09], [-5.23, 5.26, 9.64], [-0.47, 7.14, 9.76], [-4.75, 2.36, 10.41], [-3.37, 7.38, 10.71], [-0.64, 2.35, 11.36], [-2.84, 4.21, 11.48], [-0.22, 5.24, 11.93], [-4.77, 5.76, 12.14], [-1.26, 7.62, 12.16], [-4.76, 1.93, 12.15], [-1.24, 3.81, 12.18], [-5.78, 0.49, 12.37], [-3.15, 1.6, 12.85], [-5.41, 3.36, 13.01], [-2.65, 6.08, 13.63], [-1.29, 3.47, 13.93], [-5.58, 6.2, 14.56], [-0.79, 0.35, 14.71], [-5.2, 1.45, 15.15], [-2.7, 1.91, 15.39], [-6.22, 3.82, 15.39], [-2.7, 5.73, 15.39], [-6.22, 0.0, 15.39], [-3.72, 4.28, 15.63], [-1.08, 5.38, 16.07], [-3.34, 7.18, 16.22], [-0.58, 2.26, 16.84], [-6.26, 7.3, 17.14], [-3.51, 2.37, 17.77], [-5.76, 4.17, 17.92], [-3.13, 5.27, 18.36], [-0.62, 5.73, 18.6], [-4.15, 0.0, 18.6], [-0.62, 1.91, 18.6], [-4.15, 3.82, 18.6], [-1.64, 0.46, 18.84], [-6.05, 1.56, 19.28], [-1.26, 3.36, 19.43], [-5.55, 6.08, 20.06], [-4.19, 3.47, 20.35], [-1.42, 6.18, 20.94], [-3.69, 0.34, 21.15], [-1.07, 1.43, 21.57], [-5.62, 1.86, 21.78], [-2.07, 3.86, 21.82], [-5.61, 5.69, 21.8], [-2.07, 7.62, 21.79], [-6.61, 4.23, 22.02], [-4.0, 5.41, 22.52], [-6.35, 7.1, 22.6], [-3.56, 2.49, 23.2], [-2.09, 7.21, 23.52], [-6.3, 2.29, 24.17], [-1.63, 4.27, 24.52], [-5.97, 5.12, 24.79], [-3.57, 5.74, 25.23], [-6.97, 7.43, 24.98], [-3.74, 1.88, 24.86], [-7.03, 3.7, 25.0], [-4.59, 0.32, 24.79], [-2.14, 1.45, 25.53], [-4.29, 3.11, 26.06], [-14.01, 3.06, 26.69], [-13.68, 5.95, 7.26], [-9.83, 6.24, 8.14], [-12.01, 0.45, 8.35], [-9.38, 1.53, 8.58], [-13.97, 1.77, 9.06], [-10.26, 3.92, 9.02], [-13.89, 5.67, 8.94], [-10.39, 0.07, 8.94], [-7.82, 4.15, 9.09], [-12.28, 5.26, 9.64], [-7.52, 7.14, 9.76], [-11.79, 2.36, 10.41], [-10.41, 7.38, 10.71], [-7.69, 2.35, 11.36], [-9.88, 4.21, 11.48], [-7.27, 5.24, 11.93], [-11.82, 5.76, 12.14], [-8.31, 7.62, 12.16], [-11.81, 1.93, 12.15], [-8.29, 3.81, 12.18], [-12.83, 0.49, 12.37], [-10.2, 1.6, 12.85], [-12.46, 3.36, 13.01], [-9.7, 6.08, 13.63], [-8.34, 3.47, 13.93], [-12.63, 6.2, 14.56], [-7.84, 0.35, 14.71], [-12.25, 1.45, 15.15], [-9.74, 1.91, 15.39], [-13.27, 3.82, 15.39], [-9.74, 5.73, 15.39], [-13.27, 0.0, 15.39], [-10.76, 4.28, 15.63], [-8.13, 5.38, 16.07], [-10.38, 7.18, 16.22], [-7.63, 2.26, 16.84], [-13.31, 7.3, 17.14], [-10.55, 2.37, 17.77], [-12.81, 4.17, 17.92], [-10.17, 5.27, 18.36], [-7.67, 5.73, 18.6], [-11.19, 0.0, 18.6], [-7.67, 1.91, 18.6], [-11.19, 3.82, 18.6], [-8.69, 0.46, 18.84], [-13.1, 1.56, 19.28], [-8.31, 3.36, 19.43], [-12.6, 6.08, 20.06], [-11.24, 3.47, 20.35], [-8.55, 6.18, 21.01], [-10.75, 0.38, 21.16], [-8.15, 1.43, 21.61], [-12.65, 1.91, 21.82], [-9.14, 3.82, 21.83], [-12.63, 5.73, 21.81], [-9.16, 7.63, 21.86], [-13.66, 4.29, 22.07], [-11.02, 5.4, 22.51], [-13.27, 7.16, 22.66], [-10.58, 2.39, 23.42], [-9.27, 7.34, 23.63], [-13.61, 2.31, 24.07], [-8.61, 4.27, 24.36], [-13.01, 5.13, 24.85], [-10.64, 5.75, 25.14], [-0.07, 7.6, 25.01], [-10.34, 1.84, 25.1], [-14.1, 3.73, 25.03], [-11.59, 0.55, 25.36], [-8.59, 1.62, 25.5], [-10.86, 3.15, 26.22], [-7.12, 3.47, 26.76], [-9.93, 1.5, 48.7], [-7.58, 3.13, 48.08], [-7.58, 6.1, 48.05], [-9.93, 4.0, 46.57], [-9.93, 6.99, 46.38], [-7.58, 1.39, 45.66], [-7.57, 5.2, 44.37], [-9.93, 3.14, 43.73], [-9.93, 0.08, 43.42], [-7.58, 2.42, 42.09], [-7.58, 7.01, 41.78], [-9.93, 4.92, 41.14], [-9.93, 1.1, 39.83], [-7.58, 3.19, 39.2], [-7.58, 6.25, 38.89], [-9.93, 3.9, 37.55], [-9.93, 6.96, 37.24], [-7.58, 1.41, 36.61], [-7.58, 5.23, 35.3], [-9.93, 3.14, 34.67], [-9.93, 0.08, 34.36], [-7.58, 2.42, 33.02], [-7.58, 7.01, 32.71], [-9.89, 4.91, 32.07], [-9.91, 1.13, 30.78], [-7.61, 3.25, 30.21], [-7.54, 6.23, 29.77], [-9.93, 4.02, 28.38], [-9.91, 7.08, 28.17], [-7.69, 1.41, 27.84], [-0.53, 1.5, 48.7], [-12.28, 3.13, 48.08], [-12.28, 6.1, 48.05], [-0.53, 4.0, 46.57], [-0.54, 6.99, 46.38], [-12.28, 1.39, 45.66], [-12.27, 5.2, 44.37], [-0.53, 3.14, 43.73], [-0.53, 0.08, 43.42], [-12.28, 2.42, 42.09], [-12.28, 7.01, 41.78], [-0.53, 4.92, 41.14], [-0.53, 1.1, 39.83], [-12.28, 3.19, 39.2], [-12.28, 6.25, 38.89], [-0.53, 3.9, 37.55], [-0.53, 6.96, 37.24], [-12.28, 1.41, 36.61], [-12.28, 5.23, 35.3], [-0.53, 3.14, 34.67], [-0.53, 0.08, 34.36], [-12.28, 2.42, 33.02], [-12.28, 7.01, 32.71], [-0.54, 4.95, 32.12], [-0.52, 1.08, 30.81], [-12.22, 3.23, 30.17], [-12.22, 6.25, 29.8], [-0.48, 4.1, 28.6], [-0.51, 7.06, 28.2], [-12.33, 1.42, 27.7], [-5.23, 1.5, 48.7], [-2.88, 3.13, 48.08], [-2.89, 6.1, 48.05], [-5.23, 4.0, 46.57], [-5.23, 6.99, 46.38], [-2.88, 1.39, 45.66], [-2.87, 5.2, 44.37], [-5.23, 3.14, 43.73], [-5.23, 0.08, 43.42], [-2.88, 2.42, 42.09], [-2.88, 7.01, 41.78], [-5.23, 4.92, 41.14], [-5.23, 1.1, 39.83], [-2.88, 3.19, 39.2], [-2.88, 6.25, 38.89], [-5.23, 3.9, 37.55], [-5.23, 6.96, 37.24], [-2.88, 1.41, 36.61], [-2.88, 5.23, 35.3], [-5.23, 3.14, 34.67], [-5.23, 0.08, 34.36], [-2.88, 2.42, 33.02], [-2.88, 7.01, 32.71], [-5.25, 4.91, 32.07], [-5.24, 1.16, 30.74], [-2.91, 3.25, 30.14], [-2.96, 6.22, 29.76], [-5.3, 3.96, 28.2], [-5.23, 7.17, 28.08], [-2.72, 1.33, 27.85]], "largest_force_eV_per_A": 0.074}, "notes_on_the_results": {"warnings": ["SrWO₄'s bare levels, and so the dipole, are those of its partly filled plane, and may be far from a real surface's. So may the line-up, where the crystals hardly bond.", "In r²SCAN's narrower gaps the two crystals' bands overlap, so charge that passes between them may make the offsets too small."]}, "run_times": ["structure search with the learned potential PET-MAD and D3 (234 atoms): 524 s on 16 vCPUs (AMD EPYC).", "r²SCAN+rVV10 potentials and edges of a bulk crystal in our DFT code, 2 runs (12 atoms): 6 to 7 s each on 16 vCPUs (AMD EPYC).", "HSE06 band edges of a bulk crystal in our DFT code, 2 runs (12 atoms): 15 to 19 s each on 16 vCPUs (Intel Xeon).", "r²SCAN+rVV10 relaxation of a slab in our DFT code, 3 runs (90 to 234 atoms): 84 to 1,051 s each on 16 vCPUs (AMD EPYC, Intel Xeon).", "r²SCAN+rVV10 single point of a slab in our DFT code (234 atoms): 505 s on 60 vCPUs (Intel Xeon).", "r²SCAN+rVV10 single point of a slab in our DFT code, 2 runs (90 to 144 atoms): 78 to 100 s each on 16 vCPUs (AMD EPYC, Intel Xeon)."]}